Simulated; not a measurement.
{"formula": "Sc8IrIn3", "space_group": "P6_3mc", "property": "orbital make-up of the electronic states", "method": {"name": "r²SCAN, with Löwdin's projections of the states", "program": "our DFT code", "known_error": "In our tests on 61 crystals, our DFT code and VASP agreed within 0.05 eV on a centre and 1 point on a share nine times in ten, but another choice of orbitals often changes a share by 10 to 60% of itself, and typically moves a centre by 0.1 eV, or by 0.3 for an early metal's d and 0.7 for a metal's p."}, "notes": ["Our DFT code projects the states on free atoms' orbitals, made orthogonal by Löwdin's method, and our own script averages over energy, so counts and shares are approximate.", "A shell's centre is the mean energy of the middle 80% of its filled states, over all its element's atoms, and its marks are the means around their 10% and 90% points. Its count includes its share of the bonds, so a formally empty shell has one too.", "Energies are from the Fermi level, and states are counted down to −12 eV, or −17 for Sc 3d, In 5s and In 5p. A shell may have gaps between its marks, so its centre is a mean and needn't be a level. Weight in a distant band can pull a mark far out, and the centre too.", "Densities of states are of both spins, and are converged to about 5%, except beside narrow peaks and in dips. Those at the Fermi level are averaged over about 0.1 eV, so beside a steep edge they take in its tail.", "The rest of the states lies in shells that aren't named, such as most elements' outer s, or in no orbital, as between the atoms. Most metals' empty p shells aren't projected on, so their neighbours' counts and shares take in part of that weight.", "The d shell of Sc is wide enough to take in part of the neighbours' states, so its weight in the filled states and at the Fermi level can be too high.", "These states are calculated without spin–orbit coupling, which would split In 5p and Ir 5d."], "values": {"filled_shells": {"Sc 3d": {"electrons_per_atom": 1.8, "centre_eV": -1.48, "lower_mark_eV": -3.9, "upper_mark_eV": -0.3}, "Ir 5d": {"electrons_per_atom": 8.0, "centre_eV": -2.97, "lower_mark_eV": -3.4, "upper_mark_eV": -2.2}, "In 5s": {"electrons_per_atom": 1.3, "centre_eV": -5.94, "lower_mark_eV": -7.0, "upper_mark_eV": -3.5}, "In 5p": {"electrons_per_atom": 2.9, "centre_eV": -1.93, "lower_mark_eV": -3.8, "upper_mark_eV": -0.7}}, "states_at_the_fermi_level_per_eV_per_atom": 0.21, "mean_states_per_eV_per_atom_in_ranges_from_the_fermi_level": {"−1.5 to 0 eV": 0.79, "−0.3 to 0 eV": 0.64, "0 to 0.3 eV": 0.34, "0 to 1.5 eV": 1.08}, "shares_at_the_fermi_level_percent": {"Sc 3d": 76, "In 5p": 8, "Ir 5d": 2, "In 5s": 1, "the rest": 14}, "states_at_the_fermi_level_per_eV_per_atom_of_its_element": {"Sc 3d": 0.24, "Ir 5d": 0.044, "In 5s": 0.005, "In 5p": 0.062}}, "structure": {"cell": {"a": 9.773, "c": 6.515}, "sites": [["Sc", "2a", 0, 0, 0], ["Sc", "2b", "1/3", "2/3", 0.1138], ["Sc", "6c", 0.1769, 0.8231, 0.7744], ["Sc", "6c", 0.4713, 0.5287, 0.4923], ["Ir", "2b", "1/3", "2/3", 0.712], ["In", "6c", 0.1634, 0.8366, 0.2448]], "relaxed_in": "r²SCAN", "starting_structure": "a guess, made by putting other elements into another crystal's structure, and relaxing or resizing it with learned potentials"}, "ground_state": {"method": "r²SCAN", "program": "our DFT code", "energy_above_hull_meV_per_atom": 0, "magnetic_order": "none"}, "notes_on_the_results": {"notes": ["Within 1.5 eV of the Fermi level the density of states, per eV and atom and averaged over about 0.1 eV, is highest (1.75) at +1.05 eV. Within 1.5 eV of the Fermi level it is lowest (0.19) at +0.05 eV."]}, "run_times": {"this_property": ["Our DFT code, r²SCAN single point with density of states (24 atoms, 150 k-points, 640-point k-mesh for the density of states): 1.7 min on 16 vCPUs (AMD EPYC)."]}}